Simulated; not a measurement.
{"property": "segregation of a dopant, solute or vacancy to a planar fault", "host": "Nb", "host_structure": "bcc", "fault": "top of the slip by 1/2[1 -1 1] on (1 1 0)", "guest": "As on a site of Nb", "series": ["Guests on sites of Nb at the top of the slip by 1/2[1 -1 1] on (1 1 0) in bcc Nb"], "definition": "A segregation energy is that of the cell with the guest at a site, less that with it at the reference, 10.6 Å from the fault's middle. A negative one means that the fault binds the guest. The crystal has slipped by 0.50 of the vector, where its energy is highest, so a negative one lowers the barrier to slip.", "method": "r²SCAN, with plane waves and PAW, in a fixed periodic cell of 108 sites, in which the faults lie 21 Å apart and the guest 9.3 Å from its images. The learned potential PET-MAD, which knows no charge, relaxed 15 starts, with the guest or its neighbours pushed off each site. r²SCAN relaxed every atom, from each ideal site, keeping each start's symmetry, with each atomic plane's centre held sideways. The plane waves faded out smoothly about a cutoff of 390 eV, with Gaussian smearing of 0.2 eV, and energies are taken to zero width. It was relaxed on 4×3×1 k-points, and its energy is on 7×6×2 (generalised). The DFT code's search for lower electronic states ran on each final structure, on the coarser mesh, and included magnetic ones. PBEsol and RPBE repeated the main sites as single points on r²SCAN's structures, at 300 and 300 eV. The structures were scaled by 0.991 for PBEsol and 1.008 for RPBE, which brings the pure host to that functional's own volume. There is no spin–orbit coupling, and no vibration or temperature. Neighbours are listed out to 3.49 Å, or to 1.22 times the nearest one's distance if that is more.", "known_errors": "These segregation energies haven't been checked against measurements. Wider or longer cells, or denser k-meshes, moved the energies of ten substitutional solutes in nonmagnetic elemental metals by 0.005 eV (5%) on average, and at most by 0.02. Larger cells weren't tried in compounds. A search with three times the starts and no symmetry changed one of 13 cases drawn at random, none of them an interstitial, by over 0.01 eV. That was Ni in TiN, by 0.06, which can leave its site in several directions. A metal's expansion is an estimate, corrected by the finer mesh's stress and a guessed stiffness, and can differ by 0.05 Å from its relaxed structure's.", "segregation_energy_on_the_site_nearest_the_fault's_middle_eV": {"r2SCAN": -0.299, "PBEsol": -0.277, "RPBE": -0.285}, "agreement": "The methods agree on the sign. They span 0.022, or 8% of their mean size.", "sites": [{"height_ang": -1.25, "segregation_energy_eV": {"r2SCAN": -0.299, "PBEsol": -0.277, "RPBE": -0.285}, "r2SCAN": {"without_the_guest": {"neighbours_ang": "4 Nb at 2.861, 2 Nb at 2.868, 2 Nb at 2.882, 2 Nb at 3.304, 2 Nb at 3.310", "bader_charge_e": -0.02}, "neighbours_ang": "1 Nb at 2.749, 1 Nb at 2.756, 1 Nb at 2.765, 1 Nb at 2.775, 1 Nb at 2.854, 1 Nb at 2.865, 1 Nb at 2.882, 1 Nb at 2.888, 2 Nb at 3.152, 1 Nb at 3.264, 1 Nb at 3.313", "move_off_the_site_ang": 0.21, "bader_charge_e": -1.3, "segregation_on_the_coarser_mesh_eV": -0.295}}, {"height_ang": -3.6, "segregation_energy_eV": {"r2SCAN": 0.2, "PBEsol": 0.206, "RPBE": 0.183}, "r2SCAN": {"without_the_guest": {"neighbours_ang": "2 Nb at 2.846, 4 Nb at 2.861, 2 Nb at 2.868, 2 Nb at 3.291, 2 Nb at 3.304, 2 Nb at 3.310", "bader_charge_e": 0.02}, "neighbours_ang": "1 Nb at 2.819, 1 Nb at 2.827, 1 Nb at 2.850, 2 Nb at 2.864, 1 Nb at 2.876, 1 Nb at 2.895, 1 Nb at 2.905, 2 Nb at 3.230, 1 Nb at 3.244, 1 Nb at 3.280, 2 Nb at 3.340", "move_off_the_site_ang": 0.04, "bader_charge_e": -1.25, "segregation_on_the_coarser_mesh_eV": 0.208}}, {"height_ang": -5.91, "segregation_energy_eV": {"r2SCAN": 0.062}, "r2SCAN": {"without_the_guest": {"neighbours_ang": "2 Nb at 2.846, 6 Nb at 2.862, 2 Nb at 3.291, 4 Nb at 3.305", "bader_charge_e": 0.01}, "neighbours_ang": "1 Nb at 2.842, 5 Nb at 2.851, 2 Nb at 2.859, 1 Nb at 3.269, 2 Nb at 3.276, 2 Nb at 3.283, 1 Nb at 3.296", "move_off_the_site_ang": 0.02, "bader_charge_e": -1.26, "segregation_on_the_coarser_mesh_eV": 0.081}}, {"height_ang": -8.25, "segregation_energy_eV": {"r2SCAN": -0.012}, "r2SCAN": {"without_the_guest": {"neighbours_ang": "8 Nb at 2.862, 6 Nb at 3.305", "bader_charge_e": 0.0}, "neighbours_ang": "2 Nb at 2.849, 6 Nb at 2.860, 2 Nb at 3.274, 1 Nb at 3.280, 1 Nb at 3.286, 2 Nb at 3.293", "move_off_the_site_ang": 0.01, "bader_charge_e": -1.26, "segregation_on_the_coarser_mesh_eV": 0.004}}, {"height_ang": -10.59, "role": "the reference", "stands_at_eV": 0.0, "r2SCAN": {"without_the_guest": {"neighbours_ang": "8 Nb at 2.861, 6 Nb at 3.304", "bader_charge_e": 0.0}, "neighbours_ang": "4 Nb at 2.851, 4 Nb at 2.864, 6 Nb at 3.281", "move_off_the_site_ang": 0.0, "bader_charge_e": -1.26}}], "change_in_the_fault's_energy_for_each_percent_of_those_sites_mJ_per_m2": {"about": "It's an estimate for dilute guests spread at random, with no segregation. One part sums the energies on the 6 atomic planes of Nb nearest the fault, and is uncertain by about 1.5, from the reference alone. The other is from the fault's own stress, as each per cent changes the lattice by −0.07%, taken as alike along all axes.", "r2SCAN": -2.8, "its_parts": {"from_the_sites": -1.5, "from_the_lattice": -1.3}}, "relaxation_volume_at_the_reference_from_the_cell's_pressure_r2SCAN_ang3": -3.8, "clean_fault_r2SCAN": {"energy_mJ_per_m2": 670, "expansion_along_the_normal_ang": 0.15, "volume_for_each_site_ang3": 18.16}, "perfect_crystal_r2SCAN": {"space_group": "Im-3m (229)", "unstrained_cell_to_which_the_indices_refer": {"a_ang": 3.304, "b_ang": 3.304, "c_ang": 3.304, "alpha": 90.0, "beta": 90.0, "gamma": 90.0}, "bulk_modulus_at_fixed_shape_and_sites_GPa": 174}, "structures_r2SCAN": {"about": "The atoms are those nearest the guest, in Å from it, with z along the fault's normal.", "cell_ang": [[7.629, -5.395, 0.0], [1.907, 10.79, 0.0], [-1.431, 0.0, 21.181]], "at_a_height_of_-1.25_ang": ["As 0.000 0.000 0.000", "Nb -0.993 -1.337 -2.187", "Nb 0.893 -2.597 0.227", "Nb 1.010 1.373 -2.177", "Nb -0.870 2.624 0.234", "Nb -2.849 0.060 0.162", "Nb 2.860 -0.026 0.167", "Nb 1.370 0.040 2.536", "Nb -1.376 0.018 2.539", "Nb 1.897 -1.332 -2.134", "Nb -1.877 1.366 -2.135", "Nb -1.921 -2.630 0.222", "Nb 1.935 2.679 0.227", "Nb -0.469 -2.780 2.736", "Nb 0.476 2.814 2.745", "Nb 2.375 -2.691 2.667", "Nb 0.010 0.019 -4.483", "Nb -2.372 2.742 2.673", "Nb -0.019 -4.015 -2.110", "Nb 0.024 4.055 -2.110", "Nb -3.843 -1.320 -2.136", "Nb 3.844 1.362 -2.137", "Nb -3.802 2.714 0.201", "Nb -4.225 0.008 2.681", "Nb -3.329 -2.691 2.726", "Nb 3.350 2.720 2.729", "Nb 0.485 -1.316 4.981", "Nb -0.485 1.354 4.984", "Nb 0.954 -2.667 -4.445", "Nb -0.936 2.702 -4.444"], "at_the_reference": ["As 0.000 0.000 0.000", "Nb 0.955 1.345 -2.324", "Nb -0.955 -1.345 2.324", "Nb 0.955 1.346 2.327", "Nb -0.955 -1.346 -2.327", "Nb -0.951 2.701 0.000", "Nb 0.951 -2.701 0.000", "Nb 2.865 -0.001 -0.003", "Nb -2.865 0.001 0.003", "Nb -1.899 1.345 2.312", "Nb 1.899 -1.345 -2.312", "Nb -1.900 1.343 -2.315", "Nb 1.896 2.679 0.000", "Nb -1.897 -2.679 0.000", "Nb 1.900 -1.343 2.315", "Nb 0.002 0.001 -4.659", "Nb -0.002 -0.001 4.659", "Nb -0.003 4.045 2.331", "Nb -0.002 4.043 -2.333", "Nb 0.002 -4.043 2.333", "Nb 0.003 -4.045 -2.331", "Nb 3.816 1.344 2.330", "Nb 3.816 1.345 -2.331", "Nb -3.816 -1.345 2.331", "Nb -3.816 -1.344 -2.330", "Nb 3.815 -2.697 0.000"]}, "run_times": ["r²SCAN relaxation of the perfect crystal, in the DFT code (1 atoms): 10 s on 8 vCPUs (AMD EPYC).", "r²SCAN single points of the perfect crystal, in the DFT code (9 atoms): 92 s on 8 vCPUs (AMD EPYC).", "r²SCAN relaxations and single points along a slip, in the DFT code (9 atoms): 544 s on 16 vCPUs (AMD EPYC).", "a search of a guest's sites and forms on the learned potential PET-MAD (108 atoms): 27 s on 16 vCPUs (Intel Xeon).", "r²SCAN runs of the wide cell without a guest, in the DFT code, 2 runs (108 atoms): 196 to 439 s each on 16 vCPUs (AMD EPYC).", "r²SCAN relaxation and single point of a guest at one site, in the DFT code, 5 runs (108 atoms): 1,272 to 2,301 s each on 16 vCPUs (AMD EPYC, Intel Xeon, Intel Xeon 6975P-C).", "PBEsol search for the perfect crystal's volume, in the DFT code (1 atoms): 4 s on 8 vCPUs (AMD EPYC).", "PBEsol single points on r²SCAN's structures, in the DFT code, 3 runs (108 atoms): 456 to 594 s each on 16 vCPUs (AMD EPYC, AMD EPYC 9755).", "RPBE search for the perfect crystal's volume, in the DFT code (1 atoms): 4 s on 8 vCPUs (AMD EPYC).", "RPBE single points on r²SCAN's structures, in the DFT code, 3 runs (108 atoms): 649 to 2,078 s each on 16 vCPUs (AMD EPYC 9755, Intel Xeon)."]}